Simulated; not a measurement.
{"series": "Reactions at a model of a hydride (silica, as SiH(OSiH3)3), at its Si–H: exchange", "what_changes": "the molecule", "about": "These values are gathered from the members' own records, and the series may have further members that aren't given here. A pair of members is compared in the methods that have both. The methods disagree on it if two put it in opposite orders, each by more than any stated margin, and it's otherwise too close to tell if one is within that margin. Signs are counted likewise. A percentage is null where the mean size is within the margin. Agreement between methods doesn't show that they're right.", "quantities": [{"quantity": "the reaction's enthalpy at 298 K, in kJ/mol", "methods_and_checks": ["Single points in def2-TZVPD in PySCF, on ωB97X-D3(BJ) structures (or in a few cases ωB97X-V's) that the learned potential OrbMol-v2 proposed, with harmonic thermal terms. Each is one reaction of free molecules in the gas, which was listed by rule, and the pair may react faster in another way. Against measurements on small molecules, ωB97M-V missed three of our five marks. Its reaction enthalpies are off by 7 kJ/mol on average (8%) in 27 cases with no transition metal, which passed, and by 20 (24%) in 14 with one, which missed. Its 16 rates of abstraction are off threefold on average, which passed. Its 12 other rates are off twentyfold, and their changes between like cases by 106%, which missed. The worst are its only two of transition metals: Ti(NMe2)4 with NH3 is ten million times too slow, for no known reason, and Fe(CO)4 with H2, which changes spin, 20,000 times too fast. Its 20 activation energies are off by 7 kJ/mol (42%), which missed. In that order CCSD(T), which lacks that Ti case, is off by 6%, 16%, elevenfold, eightfold and 21%. Four more cases have no calculated rate. Nearly all the rates are of silanes and germanes, and none is of Mo, W, Ru, Rh or Ir, nor of an exchange between centres, a silylation, an addition to an oxo or a transfer of O. The second reactant is a small molecule that stands for one site of a surface, and its other groups only cap the bonds that would go on into the solid. It's free in the gas, so it lacks the solid's stiffness, crowding and neighbouring sites, and a cap that bends round and binds can set a value or a trend. Each molecule is taken as a monomer, though some dimerise, as many of Al's do. No site's model was checked against a measurement on a surface. So a small difference between two sites may be chance."], "members": [{"member": "Al(CH3)3 + SiH(OSiH3)3 → AlH(CH3)2 + Si(CH3)(OSiH3)3", "ωB97M-V": -15.5, "PW6B95-D3(BJ)": -14.1, "PBE0-D3(BJ)": -15.3, "r²SCAN-D4": -14.7}, {"member": "Al(CH3CH(CH3)O)(CH3)2 + SiH(OSiH3)3 → AlH(CH3)2 + Si(OSiH3)3(OCH(CH3)2)", "ωB97M-V": 16.7, "PW6B95-D3(BJ)": 20.3, "PBE0-D3(BJ)": 18.1, "r²SCAN-D4": 18.6}, {"member": "Al(CH3CH(CH3)O)(CH3)2 + SiH(OSiH3)3 → AlH(CH3CH(CH3)O)(CH3) + Si(CH3)(OSiH3)3", "ωB97M-V": -14.7, "PW6B95-D3(BJ)": -13.6, "PBE0-D3(BJ)": -14.6, "r²SCAN-D4": -13.9}, {"member": "C6H5NH2 + SiH(OSiH3)3 → H2 + Si(OSiH3)3(NHC6H5)", "ωB97M-V": -72.7, "PW6B95-D3(BJ)": -71.8, "PBE0-D3(BJ)": -68.7, "r²SCAN-D4": -76.1}, {"member": "CH3C(O)OH + SiH(OSiH3)3 → H2 + Si(OSiH3)3(OC(O)(CH3))", "ωB97M-V": -110.3, "PW6B95-D3(BJ)": -107.9, "PBE0-D3(BJ)": -99.3, "r²SCAN-D4": -113.9}, {"member": "CH3CH2OH + SiH(OSiH3)3 → H2 + Si(OSiH3)3(OCH2CH3)", "ωB97M-V": -114.4, "PW6B95-D3(BJ)": -111.1, "PBE0-D3(BJ)": -106.6, "r²SCAN-D4": -120.0}, {"member": "CH3CH2SH + SiH(OSiH3)3 → H2 + Si(OSiH3)3(SCH2CH3)", "ωB97M-V": -53.6, "PW6B95-D3(BJ)": -54.9, "PBE0-D3(BJ)": -56.7, "r²SCAN-D4": -61.1}, {"member": "CoCp(CO)2 + SiH(OSiH3)3 → CoH(CO)2 + Si(OSiH3)3(cyclo[CHCHCHCHCH]) (Cp is cyclopentadienyl, C5H5) (CoH(CO)2 as a triplet)", "note": "Its own record has doubts.", "ωB97M-V": 163.8, "PW6B95-D3(BJ)": 180.8, "PBE0-D3(BJ)": 171.1, "r²SCAN-D4": 222.7}, {"member": "CoCp2 + SiH(OSiH3)3 → CoHCp + Si(OSiH3)3(cyclo[CHCHCHCHCH]) (Cp is cyclopentadienyl, C5H5) (CoHCp as a quartet)", "note": "Its own record has doubts.", "ωB97M-V": 122.9, "PW6B95-D3(BJ)": 141.1, "PBE0-D3(BJ)": 119.9, "r²SCAN-D4": 172.2}, {"member": "H2O + SiH(OSiH3)3 → H2 + Si(OH)(OSiH3)3", "ωB97M-V": -106.8, "PW6B95-D3(BJ)": -103.7, "PBE0-D3(BJ)": -99.7, "r²SCAN-D4": -114.0}, {"member": "HCl + SiH(OSiH3)3 → H2 + SiCl(OSiH3)3", "ωB97M-V": -93.1, "PW6B95-D3(BJ)": -91.5, "PBE0-D3(BJ)": -91.4, "r²SCAN-D4": -100.3}, {"member": "HF + SiH(OSiH3)3 → H2 + SiF(OSiH3)3", "ωB97M-V": -145.6, "PW6B95-D3(BJ)": -144.8, "PBE0-D3(BJ)": -137.8, "r²SCAN-D4": -154.6}, {"member": "HN(CH3)2 + SiH(OSiH3)3 → H2 + Si(OSiH3)3(N(CH3)2)", "ωB97M-V": -68.4, "PW6B95-D3(BJ)": -64.3, "PBE0-D3(BJ)": -64.2, "r²SCAN-D4": -71.7}, {"member": "Hf(CH3)2Cp2 + SiH(OSiH3)3 → HfH(CH3)2Cp + Si(OSiH3)3(cyclo[CHCHCHCHCH]) (Cp is cyclopentadienyl, C5H5)", "ωB97M-V": 166.3, "PW6B95-D3(BJ)": 179.2, "PBE0-D3(BJ)": 162.2, "r²SCAN-D4": 161.3}, {"member": "Hf(CH3)2Cp2 + SiH(OSiH3)3 → HfH(CH3)Cp2 + Si(CH3)(OSiH3)3 (Cp is cyclopentadienyl, C5H5)", "ωB97M-V": -30.4, "PW6B95-D3(BJ)": -28.5, "PBE0-D3(BJ)": -32.1, "r²SCAN-D4": -30.2}, {"member": "Hf(CH3O)3Cp + SiH(OSiH3)3 → HfH(CH3O)2Cp + Si(OCH3)(OSiH3)3 (Cp is cyclopentadienyl, C5H5)", "ωB97M-V": 27.9, "PW6B95-D3(BJ)": 36.0, "PBE0-D3(BJ)": 32.3, "r²SCAN-D4": 32.3}, {"member": "Hf(CH3O)3Cp + SiH(OSiH3)3 → HfH(CH3O)3 + Si(OSiH3)3(cyclo[CHCHCHCHCH]) (Cp is cyclopentadienyl, C5H5)", "ωB97M-V": 130.1, "PW6B95-D3(BJ)": 140.1, "PBE0-D3(BJ)": 128.9, "r²SCAN-D4": 131.9}, {"member": "HfCl4 + SiH(OSiH3)3 → HfHCl3 + SiCl(OSiH3)3", "ωB97M-V": 89.6, "PW6B95-D3(BJ)": 98.2, "PBE0-D3(BJ)": 94.7, "r²SCAN-D4": 96.4}, {"member": "HfCp2Cl2 + SiH(OSiH3)3 → HfHCp2Cl + SiCl(OSiH3)3 (Cp is cyclopentadienyl, C5H5)", "note": "Its own record has doubts.", "ωB97M-V": 64.1, "PW6B95-D3(BJ)": 70.8, "PBE0-D3(BJ)": 64.3, "r²SCAN-D4": 63.4}, {"member": "HfCp2Cl2 + SiH(OSiH3)3 → HfHCpCl2 + Si(OSiH3)3(cyclo[CHCHCHCHCH]) (Cp is cyclopentadienyl, C5H5)", "ωB97M-V": 138.6, "PW6B95-D3(BJ)": 152.3, "PBE0-D3(BJ)": 135.2, "r²SCAN-D4": 131.6}, {"member": "HfCpCl3 + SiH(OSiH3)3 → HfHCl3 + Si(OSiH3)3(cyclo[CHCHCHCHCH]) (Cp is cyclopentadienyl, C5H5)", "ωB97M-V": 178.7, "PW6B95-D3(BJ)": 189.6, "PBE0-D3(BJ)": 178.3, "r²SCAN-D4": 174.7}, {"member": "HfCpCl3 + SiH(OSiH3)3 → HfHCpCl2 + SiCl(OSiH3)3 (Cp is cyclopentadienyl, C5H5)", "ωB97M-V": 82.9, "PW6B95-D3(BJ)": 90.5, "PBE0-D3(BJ)": 86.3, "r²SCAN-D4": 86.9}, {"member": "HfI4 + SiH(OSiH3)3 → HfHI3 + SiI(OSiH3)3", "ωB97M-V": 99.8, "PW6B95-D3(BJ)": 111.5, "PBE0-D3(BJ)": 106.2, "r²SCAN-D4": 107.2}, {"member": "Mo(MeCp)(CO)2(NO) + SiH(OSiH3)3 → MoH(CO)2(NO) + Si(OSiH3)3(cyclo[C(CH3)CHCHCHCH]) (MeCp is methylcyclopentadienyl, C6H7)", "ωB97M-V": 290.3, "PW6B95-D3(BJ)": 303.7, "PBE0-D3(BJ)": 292.0, "r²SCAN-D4": 291.5}, {"member": "MoCl5 + SiH(OSiH3)3 → MoHCl4 + SiCl(OSiH3)3", "ωB97M-V": -59.6, "PW6B95-D3(BJ)": -40.8, "PBE0-D3(BJ)": -47.1, "r²SCAN-D4": -38.0}, {"member": "MoH2Cp2 + SiH(OSiH3)3 → MoH3Cp + Si(OSiH3)3(cyclo[CHCHCHCHCH]) (Cp is cyclopentadienyl, C5H5) (MoH3Cp as a triplet)", "note": "Its own record has doubts.", "ωB97M-V": 286.5, "PW6B95-D3(BJ)": 310.7, "PBE0-D3(BJ)": 290.0, "r²SCAN-D4": 283.7}, {"member": "MoO2Br2 + SiH(OSiH3)3 → MoH(O)2Br + SiBr(OSiH3)3", "ωB97M-V": 27.0, "PW6B95-D3(BJ)": 41.6, "PBE0-D3(BJ)": 38.2, "r²SCAN-D4": 44.3}, {"member": "MoOCl4 + SiH(OSiH3)3 → MoH(O)Cl3 + SiCl(OSiH3)3", "note": "Its own record has doubts.", "ωB97M-V": -65.3, "PW6B95-D3(BJ)": -46.1, "PBE0-D3(BJ)": -51.3, "r²SCAN-D4": -40.1}, {"member": "MoOF4 + SiH(OSiH3)3 → MoH(O)F3 + SiF(OSiH3)3", "note": "Its own record has doubts.", "ωB97M-V": -49.0, "PW6B95-D3(BJ)": -43.6, "PBE0-D3(BJ)": -41.1, "r²SCAN-D4": -29.8}, {"member": "NH3 + SiH(OSiH3)3 → H2 + Si(NH2)(OSiH3)3", "ωB97M-V": -64.2, "PW6B95-D3(BJ)": -60.2, "PBE0-D3(BJ)": -59.8, "r²SCAN-D4": -68.4}, {"member": "Ru(C2H5)Cp(CO)2 + SiH(OSiH3)3 → RuH(C2H5)(CO)2 + Si(OSiH3)3(cyclo[CHCHCHCHCH]) (Cp is cyclopentadienyl, C5H5)", "ωB97M-V": 153.4, "PW6B95-D3(BJ)": 157.4, "PBE0-D3(BJ)": 147.8, "r²SCAN-D4": 145.5}, {"member": "Ru(C2H5)Cp(CO)2 + SiH(OSiH3)3 → RuHCp(CO)2 + Si(OSiH3)3(CH2CH3) (Cp is cyclopentadienyl, C5H5)", "note": "Its own record has doubts.", "ωB97M-V": -82.6, "PW6B95-D3(BJ)": -77.1, "PBE0-D3(BJ)": -82.3, "r²SCAN-D4": -79.1}, {"member": "Ru(cyclo[CHCHCHCHN])(EtCp) + SiH(OSiH3)3 → RuH(EtCp) + Si(OSiH3)3(cyclo[NCHCHCHCH]) (EtCp is ethylcyclopentadienyl, C7H9)", "note": "Its own record has doubts.", "ωB97M-V": 196.4, "PW6B95-D3(BJ)": 205.8, "PBE0-D3(BJ)": 196.5, "r²SCAN-D4": 193.5}, {"member": "Ru(cyclo[CHCHCHCHN])(EtCp) + SiH(OSiH3)3 → RuH(cyclo[CHCHCHCHN]) + Si(OSiH3)3(cyclo[C(CH2CH3)CHCHCHCH]) (EtCp is ethylcyclopentadienyl, C7H9)", "ωB97M-V": 331.6, "PW6B95-D3(BJ)": 344.9, "PBE0-D3(BJ)": 333.3, "r²SCAN-D4": 330.2}, {"member": "RuCp2 + SiH(OSiH3)3 → RuHCp + Si(OSiH3)3(cyclo[CHCHCHCHCH]) (Cp is cyclopentadienyl, C5H5)", "ωB97M-V": 328.4, "PW6B95-D3(BJ)": 339.0, "PBE0-D3(BJ)": 330.1, "r²SCAN-D4": 329.2}, {"member": "Si(CH3)2(N(CH3)2)2 + SiH(OSiH3)3 → SiH(CH3)2(N(CH3)2) + Si(OSiH3)3(N(CH3)2)", "ωB97M-V": -6.6, "PW6B95-D3(BJ)": -5.4, "PBE0-D3(BJ)": -7.9, "r²SCAN-D4": -8.9}, {"member": "Si(CH3)3(N(CH3)2) + SiH(OSiH3)3 → SiH(CH3)3 + Si(OSiH3)3(N(CH3)2)", "ωB97M-V": -19.9, "PW6B95-D3(BJ)": -19.8, "PBE0-D3(BJ)": -21.6, "r²SCAN-D4": -22.6}, {"member": "Si(CH3)3(NHSi(CH3)3) + SiH(OSiH3)3 → SiH(CH3)3 + Si(CH3)3(NHSi(OSiH3)3)", "ωB97M-V": -22.7, "PW6B95-D3(BJ)": -22.3, "PBE0-D3(BJ)": -25.0, "r²SCAN-D4": -25.3}, {"member": "Si(CH3)3(OCH3) + SiH(OSiH3)3 → SiH(CH3)3 + Si(OCH3)(OSiH3)3", "ωB97M-V": -13.8, "PW6B95-D3(BJ)": -12.7, "PBE0-D3(BJ)": -14.9, "r²SCAN-D4": -16.6}, {"member": "Si(OCH3)3(CH2CH2CH3) + SiH(OSiH3)3 → SiH(OCH3)2(CH2CH2CH3) + Si(OCH3)(OSiH3)3", "ωB97M-V": 1.8, "PW6B95-D3(BJ)": 4.5, "PBE0-D3(BJ)": 0.5, "r²SCAN-D4": -0.7}, {"member": "SiCl(CH3)3 + SiH(OSiH3)3 → SiH(CH3)3 + SiCl(OSiH3)3", "ωB97M-V": 10.6, "PW6B95-D3(BJ)": 12.0, "PBE0-D3(BJ)": 10.2, "r²SCAN-D4": 7.9}, {"member": "SiCl3(CH2CH2CH3) + SiH(OSiH3)3 → SiHCl2(CH2CH2CH3) + SiCl(OSiH3)3", "ωB97M-V": -5.7, "PW6B95-D3(BJ)": -3.7, "PBE0-D3(BJ)": -5.8, "r²SCAN-D4": -7.7}, {"member": "WCl5 + SiH(OSiH3)3 → WHCl4 + SiCl(OSiH3)3", "note": "Its own record has doubts.", "ωB97M-V": -26.4, "PW6B95-D3(BJ)": -13.0, "PBE0-D3(BJ)": -19.4, "r²SCAN-D4": -15.1}, {"member": "WF6 + SiH(OSiH3)3 → WHF5 + SiF(OSiH3)3", "ωB97M-V": 12.9, "PW6B95-D3(BJ)": 16.2, "PBE0-D3(BJ)": 18.0, "r²SCAN-D4": 26.4}], "agreement": {"margin": 4.0, "all methods": {"on_each_member's_sign": {"agree": 42, "disagree": 0, "too_close_to_tell": 2}, "on_each_pair's_order": {"agree": 908, "disagree": 11, "too_close_to_tell": 27}}, "PW6B95-D3(BJ) against ωB97M-V": {"on_each_member's_sign": {"agree": 42, "disagree": 0, "too_close_to_tell": 2}, "on_each_pair's_order": {"agree": 920, "disagree": 3, "too_close_to_tell": 23}, "mean_difference": 7.19, "mean_absolute_difference_as_percent_of_the_mean_size": 7.7, "mean_absolute_difference_in_changes_between_members_as_percent_of_their_mean_size": 5.2}, "PBE0-D3(BJ) against ωB97M-V": {"on_each_member's_sign": {"agree": 43, "disagree": 0, "too_close_to_tell": 1}, "on_each_pair's_order": {"agree": 926, "disagree": 2, "too_close_to_tell": 18}, "mean_difference": 2.56, "mean_absolute_difference_as_percent_of_the_mean_size": 4.2, "mean_absolute_difference_in_changes_between_members_as_percent_of_their_mean_size": 3.9}, "r²SCAN-D4 against ωB97M-V": {"on_each_member's_sign": {"agree": 43, "disagree": 0, "too_close_to_tell": 1}, "on_each_pair's_order": {"agree": 912, "disagree": 9, "too_close_to_tell": 25}, "mean_difference": 3.4, "mean_absolute_difference_as_percent_of_the_mean_size": 8.4, "mean_absolute_difference_in_changes_between_members_as_percent_of_their_mean_size": 9.1}}}, {"quantity": "the enthalpy of the fastest path's highest saddle over the free reactants at 298 K, in kJ/mol", "methods_and_checks": ["Single points in def2-TZVPD in PySCF, on ωB97X-D3(BJ) structures (or in a few cases ωB97X-V's) that the learned potential OrbMol-v2 proposed, with harmonic thermal terms. Each is one reaction of free molecules in the gas, which was listed by rule, and the pair may react faster in another way. Against measurements on small molecules, ωB97M-V missed three of our five marks. Its reaction enthalpies are off by 7 kJ/mol on average (8%) in 27 cases with no transition metal, which passed, and by 20 (24%) in 14 with one, which missed. Its 16 rates of abstraction are off threefold on average, which passed. Its 12 other rates are off twentyfold, and their changes between like cases by 106%, which missed. The worst are its only two of transition metals: Ti(NMe2)4 with NH3 is ten million times too slow, for no known reason, and Fe(CO)4 with H2, which changes spin, 20,000 times too fast. Its 20 activation energies are off by 7 kJ/mol (42%), which missed. In that order CCSD(T), which lacks that Ti case, is off by 6%, 16%, elevenfold, eightfold and 21%. Four more cases have no calculated rate. Nearly all the rates are of silanes and germanes, and none is of Mo, W, Ru, Rh or Ir, nor of an exchange between centres, a silylation, an addition to an oxo or a transfer of O. The second reactant is a small molecule that stands for one site of a surface, and its other groups only cap the bonds that would go on into the solid. It's free in the gas, so it lacks the solid's stiffness, crowding and neighbouring sites, and a cap that bends round and binds can set a value or a trend. Each molecule is taken as a monomer, though some dimerise, as many of Al's do. No site's model was checked against a measurement on a surface. So a small difference between two sites may be chance."], "members": [{"member": "Al(CH3)3 + SiH(OSiH3)3 → AlH(CH3)2 + Si(CH3)(OSiH3)3", "ωB97M-V": 73.9, "PW6B95-D3(BJ)": 63.9, "PBE0-D3(BJ)": 59.4, "r²SCAN-D4": 59.9}, {"member": "Al(CH3CH(CH3)O)(CH3)2 + SiH(OSiH3)3 → AlH(CH3CH(CH3)O)(CH3) + Si(CH3)(OSiH3)3", "ωB97M-V": 83.7, "PW6B95-D3(BJ)": 72.2, "PBE0-D3(BJ)": 69.2, "r²SCAN-D4": 70.6}, {"member": "C6H5NH2 + SiH(OSiH3)3 → H2 + Si(OSiH3)3(NHC6H5)", "ωB97M-V": 138.4, "PW6B95-D3(BJ)": 139.7, "PBE0-D3(BJ)": 128.5, "r²SCAN-D4": 134.8}, {"member": "CH3C(O)OH + SiH(OSiH3)3 → H2 + Si(OSiH3)3(OC(O)(CH3))", "ωB97M-V": 76.0, "PW6B95-D3(BJ)": 76.3, "PBE0-D3(BJ)": 67.1, "r²SCAN-D4": 58.5}, {"member": "CH3CH2OH + SiH(OSiH3)3 → H2 + Si(OSiH3)3(OCH2CH3)", "ωB97M-V": 104.9, "PW6B95-D3(BJ)": 106.7, "PBE0-D3(BJ)": 99.1, "r²SCAN-D4": 92.7}, {"member": "CH3CH2SH + SiH(OSiH3)3 → H2 + Si(OSiH3)3(SCH2CH3)", "ωB97M-V": 186.7, "PW6B95-D3(BJ)": 175.0, "PBE0-D3(BJ)": 163.2, "r²SCAN-D4": 160.8}, {"member": "CoCp(CO)2 + SiH(OSiH3)3 → CoH(CO)2 + Si(OSiH3)3(cyclo[CHCHCHCHCH]) (Cp is cyclopentadienyl, C5H5) (CoH(CO)2 as a triplet)", "note": "Its own record has doubts.", "ωB97M-V": 123.6, "PW6B95-D3(BJ)": 132.1, "PBE0-D3(BJ)": 123.9, "r²SCAN-D4": 168.9}, {"member": "H2O + SiH(OSiH3)3 → H2 + Si(OH)(OSiH3)3", "ωB97M-V": 131.6, "PW6B95-D3(BJ)": 134.4, "PBE0-D3(BJ)": 125.8, "r²SCAN-D4": 117.5}, {"member": "HCl + SiH(OSiH3)3 → H2 + SiCl(OSiH3)3", "ωB97M-V": 129.8, "PW6B95-D3(BJ)": 123.3, "PBE0-D3(BJ)": 117.7, "r²SCAN-D4": 111.6}, {"member": "HF + SiH(OSiH3)3 → H2 + SiF(OSiH3)3", "ωB97M-V": 108.9, "PW6B95-D3(BJ)": 109.6, "PBE0-D3(BJ)": 106.7, "r²SCAN-D4": 90.2}, {"member": "HN(CH3)2 + SiH(OSiH3)3 → H2 + Si(OSiH3)3(N(CH3)2)", "ωB97M-V": 101.1, "PW6B95-D3(BJ)": 103.5, "PBE0-D3(BJ)": 90.6, "r²SCAN-D4": 92.0}, {"member": "Hf(CH3)2Cp2 + SiH(OSiH3)3 → HfH(CH3)2Cp + Si(OSiH3)3(cyclo[CHCHCHCHCH]) (Cp is cyclopentadienyl, C5H5)", "note": "The highest saddle is also held by another of the model's groups (Hf–O 2.40 Å, order 0.20). Unless that is a neighbouring group of the site itself, a surface may not offer it, so the saddle may lie too low.", "ωB97M-V": 157.6, "PW6B95-D3(BJ)": 148.2, "PBE0-D3(BJ)": 151.5, "r²SCAN-D4": 156.0}, {"member": "Hf(CH3)2Cp2 + SiH(OSiH3)3 → HfH(CH3)Cp2 + Si(CH3)(OSiH3)3 (Cp is cyclopentadienyl, C5H5)", "ωB97M-V": 63.0, "PW6B95-D3(BJ)": 48.6, "PBE0-D3(BJ)": 57.5, "r²SCAN-D4": 65.6}, {"member": "Hf(CH3O)3Cp + SiH(OSiH3)3 → HfH(CH3O)3 + Si(OSiH3)3(cyclo[CHCHCHCHCH]) (Cp is cyclopentadienyl, C5H5)", "note": "The highest saddle is also held by another of the model's groups (Hf–O 2.30 Å, order 0.28). Unless that is a neighbouring group of the site itself, a surface may not offer it, so the saddle may lie too low.", "ωB97M-V": 95.5, "PW6B95-D3(BJ)": 91.1, "PBE0-D3(BJ)": 90.6, "r²SCAN-D4": 90.9}, {"member": "HfCl4 + SiH(OSiH3)3 → HfHCl3 + SiCl(OSiH3)3", "note": "The highest saddle is also held by another of the model's groups (Hf–O 2.26 Å, order 0.36). Unless that is a neighbouring group of the site itself, a surface may not offer it, so the saddle may lie too low.", "ωB97M-V": 52.9, "PW6B95-D3(BJ)": 46.5, "PBE0-D3(BJ)": 51.6, "r²SCAN-D4": 59.5}, {"member": "HfCp2Cl2 + SiH(OSiH3)3 → HfHCp2Cl + SiCl(OSiH3)3 (Cp is cyclopentadienyl, C5H5)", "note": "Its own record has doubts.", "ωB97M-V": 80.1, "PW6B95-D3(BJ)": 75.1, "PBE0-D3(BJ)": 77.0, "r²SCAN-D4": 85.2}, {"member": "HfCp2Cl2 + SiH(OSiH3)3 → HfHCpCl2 + Si(OSiH3)3(cyclo[CHCHCHCHCH]) (Cp is cyclopentadienyl, C5H5)", "ωB97M-V": 159.8, "PW6B95-D3(BJ)": 156.0, "PBE0-D3(BJ)": 147.7, "r²SCAN-D4": 149.1}, {"member": "HfCpCl3 + SiH(OSiH3)3 → HfHCl3 + Si(OSiH3)3(cyclo[CHCHCHCHCH]) (Cp is cyclopentadienyl, C5H5)", "note": "The highest saddle is also held by another of the model's groups (Hf–O 2.28 Å, order 0.32). Unless that is a neighbouring group of the site itself, a surface may not offer it, so the saddle may lie too low.", "ωB97M-V": 129.9, "PW6B95-D3(BJ)": 122.3, "PBE0-D3(BJ)": 121.8, "r²SCAN-D4": 123.7}, {"member": "HfCpCl3 + SiH(OSiH3)3 → HfHCpCl2 + SiCl(OSiH3)3 (Cp is cyclopentadienyl, C5H5)", "note": "The highest saddle is also held by another of the model's groups (Hf–O 2.29 Å, order 0.31). Unless that is a neighbouring group of the site itself, a surface may not offer it, so the saddle may lie too low.", "ωB97M-V": 61.4, "PW6B95-D3(BJ)": 49.9, "PBE0-D3(BJ)": 60.2, "r²SCAN-D4": 68.9}, {"member": "HfI4 + SiH(OSiH3)3 → HfHI3 + SiI(OSiH3)3", "note": "The highest saddle is also held by another of the model's groups (Hf–O 2.25 Å, order 0.36). Unless that is a neighbouring group of the site itself, a surface may not offer it, so the saddle may lie too low.", "ωB97M-V": 52.4, "PW6B95-D3(BJ)": 39.3, "PBE0-D3(BJ)": 46.2, "r²SCAN-D4": 65.0}, {"member": "Mo(MeCp)(CO)2(NO) + SiH(OSiH3)3 → MoH(CO)2(NO) + Si(OSiH3)3(cyclo[C(CH3)CHCHCHCH]) (MeCp is methylcyclopentadienyl, C6H7)", "ωB97M-V": 213.6, "PW6B95-D3(BJ)": 210.9, "PBE0-D3(BJ)": 208.8, "r²SCAN-D4": 211.8}, {"member": "MoCl5 + SiH(OSiH3)3 → MoHCl4 + SiCl(OSiH3)3", "ωB97M-V": 26.2, "PW6B95-D3(BJ)": 18.2, "PBE0-D3(BJ)": 20.6, "r²SCAN-D4": 31.2}, {"member": "MoO2Br2 + SiH(OSiH3)3 → MoH(O)2Br + SiBr(OSiH3)3", "ωB97M-V": 97.6, "PW6B95-D3(BJ)": 88.8, "PBE0-D3(BJ)": 87.1, "r²SCAN-D4": 95.3}, {"member": "MoOCl4 + SiH(OSiH3)3 → MoH(O)Cl3 + SiCl(OSiH3)3", "note": "Its own record has doubts.", "ωB97M-V": 52.5, "PW6B95-D3(BJ)": 45.4, "PBE0-D3(BJ)": 50.4, "r²SCAN-D4": 60.2}, {"member": "MoOF4 + SiH(OSiH3)3 → MoH(O)F3 + SiF(OSiH3)3", "note": "Its own record has doubts.", "ωB97M-V": 57.7, "PW6B95-D3(BJ)": 52.8, "PBE0-D3(BJ)": 59.1, "r²SCAN-D4": 56.2}, {"member": "NH3 + SiH(OSiH3)3 → H2 + Si(NH2)(OSiH3)3", "ωB97M-V": 136.9, "PW6B95-D3(BJ)": 136.6, "PBE0-D3(BJ)": 123.3, "r²SCAN-D4": 125.2}, {"member": "Ru(C2H5)Cp(CO)2 + SiH(OSiH3)3 → RuH(C2H5)(CO)2 + Si(OSiH3)3(cyclo[CHCHCHCHCH]) (Cp is cyclopentadienyl, C5H5)", "ωB97M-V": 177.3, "PW6B95-D3(BJ)": 174.1, "PBE0-D3(BJ)": 169.3, "r²SCAN-D4": 168.7}, {"member": "Ru(cyclo[CHCHCHCHN])(EtCp) + SiH(OSiH3)3 → RuH(EtCp) + Si(OSiH3)3(cyclo[NCHCHCHCH]) (EtCp is ethylcyclopentadienyl, C7H9)", "note": "Its own record has doubts.", "ωB97M-V": 83.9, "PW6B95-D3(BJ)": 84.9, "PBE0-D3(BJ)": 77.6, "r²SCAN-D4": 73.9}, {"member": "Ru(cyclo[CHCHCHCHN])(EtCp) + SiH(OSiH3)3 → RuH(cyclo[CHCHCHCHN]) + Si(OSiH3)3(cyclo[C(CH2CH3)CHCHCHCH]) (EtCp is ethylcyclopentadienyl, C7H9)", "ωB97M-V": 212.5, "PW6B95-D3(BJ)": 209.5, "PBE0-D3(BJ)": 201.5, "r²SCAN-D4": 197.1}, {"member": "RuCp2 + SiH(OSiH3)3 → RuHCp + Si(OSiH3)3(cyclo[CHCHCHCHCH]) (Cp is cyclopentadienyl, C5H5)", "ωB97M-V": 203.1, "PW6B95-D3(BJ)": 199.1, "PBE0-D3(BJ)": 190.4, "r²SCAN-D4": 186.4}, {"member": "Si(CH3)2(N(CH3)2)2 + SiH(OSiH3)3 → SiH(CH3)2(N(CH3)2) + Si(OSiH3)3(N(CH3)2)", "ωB97M-V": 92.8, "PW6B95-D3(BJ)": 88.2, "PBE0-D3(BJ)": 87.1, "r²SCAN-D4": 89.7}, {"member": "Si(CH3)3(N(CH3)2) + SiH(OSiH3)3 → SiH(CH3)3 + Si(OSiH3)3(N(CH3)2)", "ωB97M-V": 93.9, "PW6B95-D3(BJ)": 88.6, "PBE0-D3(BJ)": 86.6, "r²SCAN-D4": 89.3}, {"member": "Si(CH3)3(NHSi(CH3)3) + SiH(OSiH3)3 → SiH(CH3)3 + Si(CH3)3(NHSi(OSiH3)3)", "ωB97M-V": 122.7, "PW6B95-D3(BJ)": 112.0, "PBE0-D3(BJ)": 112.5, "r²SCAN-D4": 120.7}, {"member": "Si(CH3)3(OCH3) + SiH(OSiH3)3 → SiH(CH3)3 + Si(OCH3)(OSiH3)3", "ωB97M-V": 102.6, "PW6B95-D3(BJ)": 96.5, "PBE0-D3(BJ)": 95.1, "r²SCAN-D4": 96.8}, {"member": "Si(OCH3)3(CH2CH2CH3) + SiH(OSiH3)3 → SiH(OCH3)2(CH2CH2CH3) + Si(OCH3)(OSiH3)3", "ωB97M-V": 74.3, "PW6B95-D3(BJ)": 69.4, "PBE0-D3(BJ)": 68.3, "r²SCAN-D4": 69.6}, {"member": "SiCl(CH3)3 + SiH(OSiH3)3 → SiH(CH3)3 + SiCl(OSiH3)3", "ωB97M-V": 164.3, "PW6B95-D3(BJ)": 155.5, "PBE0-D3(BJ)": 158.4, "r²SCAN-D4": 160.2}, {"member": "SiCl3(CH2CH2CH3) + SiH(OSiH3)3 → SiHCl2(CH2CH2CH3) + SiCl(OSiH3)3", "ωB97M-V": 164.8, "PW6B95-D3(BJ)": 152.7, "PBE0-D3(BJ)": 154.7, "r²SCAN-D4": 158.5}, {"member": "WCl5 + SiH(OSiH3)3 → WHCl4 + SiCl(OSiH3)3", "note": "Its own record has doubts.", "ωB97M-V": 34.4, "PW6B95-D3(BJ)": 28.3, "PBE0-D3(BJ)": 30.1, "r²SCAN-D4": 40.8}, {"member": "WF6 + SiH(OSiH3)3 → WHF5 + SiF(OSiH3)3", "ωB97M-V": 92.1, "PW6B95-D3(BJ)": 85.0, "PBE0-D3(BJ)": 89.6, "r²SCAN-D4": 83.8}], "agreement": {"margin": 4.0, "all methods": {"on_each_member's_sign": {"agree": 39, "disagree": 0}, "on_each_pair's_order": {"agree": 636, "disagree": 31, "too_close_to_tell": 74}}, "PW6B95-D3(BJ) against ωB97M-V": {"on_each_member's_sign": {"agree": 39, "disagree": 0}, "on_each_pair's_order": {"agree": 688, "disagree": 4, "too_close_to_tell": 49}, "mean_difference": -5.24, "mean_absolute_difference_as_percent_of_the_mean_size": 5.6, "mean_absolute_difference_in_changes_between_members_as_percent_of_their_mean_size": 10.3}, "PBE0-D3(BJ) against ωB97M-V": {"on_each_member's_sign": {"agree": 39, "disagree": 0}, "on_each_pair's_order": {"agree": 688, "disagree": 2, "too_close_to_tell": 51}, "mean_difference": -7.4, "mean_absolute_difference_as_percent_of_the_mean_size": 6.8, "mean_absolute_difference_in_changes_between_members_as_percent_of_their_mean_size": 9.5}, "r²SCAN-D4 against ωB97M-V": {"on_each_member's_sign": {"agree": 39, "disagree": 0}, "on_each_pair's_order": {"agree": 654, "disagree": 21, "too_close_to_tell": 66}, "mean_difference": -4.55, "mean_absolute_difference_as_percent_of_the_mean_size": 8.7, "mean_absolute_difference_in_changes_between_members_as_percent_of_their_mean_size": 21.6}}}]}